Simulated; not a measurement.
{"material": "R3m BaTiO₃(11-20) on P4mm PbTiO₃(100)", "family": "junctions of semiconductors and insulators", "design": {"substrate": "PbTiO3", "film": "BaTiO3 R3m", "fit": 1}, "method": "One abrupt interface between two stoichiometric slabs in vacuum, at 0 K, with the film strained to the substrate. Indices are on the axes of each space group's standard setting. Each crystal was relaxed beforehand in r²SCAN+rVV10 in VASP. The learned potential PET-MAD ranked its faces and endings, and with D3 chose the arrangement, and but for magnetic metals and some other magnets set the film's thinning and inner displacements and each slab's far face, which DFT holds as they are. r²SCAN+rVV10 in our DFT code (PAW, 480 eV, dipole correction) relaxed up to 6 Å on each side of the interface, and the same atoms of each slab alone, for up to three pairs of endings. The values are those of the pair with the highest work of separation less the cost of its two cuts, which is the potential's less what the bare slabs gain in DFT. Band edges are those of the unstrained bulk crystals in HSE06, plus any spin–orbit shift from r²SCAN in VASP, lined up by the atoms' potentials in each slab's middle, and followed to the interface along any field there.", "check_against_measurements": {"summary": "The valence offsets were compared with published measurements on 103 pairs, whatever face was measured, and the conduction offsets on 40, many of them derived from measured gaps. They were 0.91 and 0.93 eV off (root mean square). Half of the valence offsets were within 0.38 eV, but 19 missed by over 1 eV, and the worst by 3.9 eV. Sorted afterwards, those with a face that is said to be made neutral by a partly filled plane, or with a warning of a field, did no better than predicting no change, and those with a gap of over 6 eV were about 1.2 eV off. The work and the dipole are unchecked. About a fifth of the library was added after this comparison: most of its magnets, ordered alloys and semimetals, every crystal of over 24 atoms, and those with Pr, Nd or a noble gas.", "properties": {"valence offset": {"bar": "missed, with a mean error in a change of 0.92 eV, against a bar of 0.35 and 1.76 for predicting no change", "least_change_taken_as_resolved": "0.95 eV"}, "conduction offset": {"bar": "missed, with a mean error in a change of 0.70 eV, against a bar of 0.35 and 1.42 for predicting no change", "least_change_taken_as_resolved": "0.95 eV"}}}, "warnings": ["Nothing tests how far the two crystals would react in time, or whether this interface could be grown. Other faces, endings or oxygen contents can give very different values."], "caution": "Some of these results are doubtful; see the notes after them.", "substrate": {"formula": "PbTiO3", "space_group": "P4mm", "lattice_lengths_A": [3.895, 3.895, 4.133], "face": "(100)", "cells_in_the_ending": 1, "outer_planes_before_relaxing": "TiO₂, PbO at 1.9 Å", "on_the_relaxed_bare_face": "each element's outermost atom lies at a depth of 0.0 Å for O, 0.2 Å for Ti and 1.8 Å for Pb", "hse06_gap_eV": 2.86, "r2scan_rvv10_gap_without_spin_orbit_coupling_eV": 2.0, "spin_orbit_coupling_included": true, "bare_ionisation_energy_eV": 6.12, "bare_electron_affinity_eV": 3.27}, "film": {"formula": "BaTiO3", "space_group": "R3m", "lattice_lengths_A": [5.654, 5.654, 6.944], "face": "(11-20)", "cells_in_the_ending": 1, "outer_planes_before_relaxing": "O, BaTiO at 1.4 Å, O₂ at 2.8 Å (the cut goes through a plane of O₂, and leaves it partly filled, with O)", "on_the_relaxed_bare_face": "each element's outermost atom lies at a depth of 0.0 Å for O, 1.0 Å for Ba and 1.2 Å for Ti", "note": "The lattice lengths are the unstrained crystal's, and the bare levels the strained film's.", "hse06_gap_eV": 3.67, "r2scan_rvv10_gap_without_spin_orbit_coupling_eV": 2.6, "spin_orbit_coupling_included": true, "bare_ionisation_energy_eV": 6.97, "bare_electron_affinity_eV": 3.3}, "fit": "2 cells of BaTiO₃(11-20) on 3 of PbTiO₃(100), with [1-10-1] along [001], in 48.3 Å² and 145 atoms; the film is strained by +3.4% and +3.1% in the plane and −0.9% along its normal", "values": {"valence_offset_eV": -0.82, "conduction_offset_eV": -0.01, "work_of_separation_J_per_m2": 1.83, "shortest_distance_across_A": 1.84, "interface_dipole_eV": 0.03, "alignment": "between types I and II, as the two conduction edges are nearly level"}, "standard_errors": {}, "definitions": {"valence_offset_eV": "The film's valence edge less the substrate's.", "conduction_offset_eV": "The film's conduction edge less the substrate's.", "work_of_separation_J_per_m2": "The energy to part the interface into two relaxed slabs, with the film still strained.", "shortest_distance_across_A": "The shortest distance between an atom of the substrate and one of the film.", "interface_dipole_eV": "How far joining raises the film's levels against the substrate's, from where a common vacuum level puts them."}, "search": ["the learned potential PET-MAD, with D3's dispersion, relaxed 32 placings of 2 pairs of endings, and has a work of separation of 1.90 J/m² for this one", "PbTiO₃ ends, before relaxing and in one cell of its face, in TiO₂, PbO at 1.9 Å", "BaTiO₃ ends, before relaxing and in one cell of its face, in O, BaTiO at 1.4 Å, O₂ at 2.8 Å (the cut goes through a plane of O₂, and leaves it partly filled, with O)"], "other_endings": ["in the same DFT with PbTiO₃ ending in PbO, TiO₂ at 1.9 Å, which ranks 1.30 J/m² behind: valence offset −1.85 eV, conduction offset −1.04 eV, dipole −0.01 eV and work of separation 0.54 J/m², with a bare ionisation energy of 5.13 eV for PbTiO₃ and O–Pb nearest across (its joined cell's furthest atom, of Ba, moved 0.36 Å; less sure, for a field in a slab)"], "bonding": "shortest distance across 1.84 Å (O–Ti, the film's atom first); contacts within 1.17 times their covalent radii and 0.7 Å of both atoms' shortest: O–Ti 4.1 per nm² at 1.84–1.86 Å, Ti–O 2.1 per nm² at 1.95 Å, Ba–O 4.1 per nm² at 2.89–3.15 Å, Ba–Ti 2.1 per nm² at 3.45 Å", "structure": {"cell_A": [[0.0, 4.133, 0.0], [-11.686, 0.0, 0.0], [0.0, 0.0, 51.84]], "symbols": "Pb O Ti O O Pb O Ti O O Pb O Ti O O Pb O Ti O O Pb O Ti O O Pb O Ti O O Pb O Ti O O Pb O Ti O O Pb O Ti O O Pb O Ti O O Pb O Ti O O Pb O Ti O O Pb O Ti O O Pb O Ti O O Pb O Ti O O O Ba Ti O O O Ba Ti O O O Ba Ti O O O Ba Ti O O O Ba Ti O O O Ba Ti O O O Ba Ti O O O Ba Ti O O O Ba Ti O O O Ba Ti O O O Ba Ti O O O Ba Ti O O O Ba Ti O O O Ba Ti O O", "substrate_atoms": 75, "positions_from_the_learned_potential_A": [[-7.78, 3.96, 6.77], [-5.85, 2.58, 6.76], [-5.84, 2.21, 8.61], [-5.85, 0.44, 8.62], [-7.79, 2.58, 8.64], [-7.78, 4.12, 10.64], [-5.85, 2.56, 10.62], [-5.84, 2.23, 12.55], [-5.84, 0.44, 12.55], [-7.79, 2.54, 12.55], [-7.79, 0.02, 14.5], [-5.84, 2.54, 14.5], [-5.84, 2.23, 16.44], [-5.84, 0.44, 16.44], [-7.79, 2.54, 16.44], [-7.79, 0.02, 18.39], [-5.84, 2.54, 18.39], [-5.84, 2.24, 20.34], [-5.79, 0.45, 20.36], [-7.78, 2.5, 20.39], [-7.96, 0.13, 22.34], [-5.48, 2.47, 22.27], [-6.08, 2.19, 24.08], [-5.92, 0.37, 24.01], [-7.83, 2.39, 23.8], [-3.89, 3.96, 6.77], [-1.95, 2.58, 6.76], [-1.94, 2.21, 8.61], [-1.95, 0.44, 8.62], [-3.9, 2.58, 8.64], [-3.89, 4.12, 10.64], [-1.95, 2.56, 10.62], [-1.95, 2.23, 12.55], [-1.95, 0.44, 12.55], [-3.9, 2.54, 12.55], [-3.9, 0.02, 14.5], [-1.95, 2.54, 14.5], [-1.95, 2.23, 16.44], [-1.95, 0.44, 16.44], [-3.9, 2.54, 16.44], [-3.9, 0.02, 18.39], [-1.95, 2.54, 18.39], [-1.96, 2.24, 20.33], [-1.96, 0.46, 20.35], [-3.87, 2.57, 20.26], [-3.94, 0.15, 22.22], [-2.01, 2.49, 22.35], [-1.78, 2.18, 24.22], [-1.86, 0.39, 24.19], [-2.86, 2.39, 25.74], [-11.68, 3.96, 6.77], [-9.74, 2.58, 6.76], [-9.73, 2.21, 8.61], [-9.74, 0.44, 8.62], [-0.0, 2.58, 8.64], [-11.68, 4.12, 10.64], [-9.74, 2.56, 10.62], [-9.74, 2.23, 12.55], [-9.74, 0.44, 12.55], [0.0, 2.54, 12.55], [0.0, 0.02, 14.5], [-9.74, 2.54, 14.5], [-9.74, 2.23, 16.44], [-9.74, 0.44, 16.44], [0.0, 2.54, 16.44], [0.0, 0.02, 18.39], [-9.74, 2.54, 18.39], [-9.77, 2.24, 20.35], [-9.78, 0.45, 20.33], [-0.03, 2.56, 20.3], [-11.68, 0.08, 22.27], [-9.95, 2.52, 22.26], [-9.81, 2.18, 24.25], [-9.76, 0.41, 24.05], [-0.01, 2.43, 24.66], [-8.74, 2.36, 45.08], [-7.3, 0.22, 44.05], [-9.96, 2.23, 43.85], [-10.33, 0.36, 43.91], [-8.84, 2.35, 42.43], [-0.18, 2.38, 42.65], [-10.2, 0.22, 41.12], [-1.33, 2.2, 41.18], [-7.31, 0.37, 41.18], [-0.08, 2.36, 39.78], [-8.84, 2.36, 39.74], [-7.25, 0.22, 38.35], [-10.09, 2.22, 38.35], [-10.23, 0.37, 38.36], [-8.84, 2.36, 36.97], [-0.08, 2.36, 36.94], [-10.17, 0.22, 35.55], [-1.33, 2.22, 35.55], [-7.31, 0.37, 35.56], [-0.08, 2.36, 34.17], [-8.84, 2.36, 34.14], [-7.25, 0.22, 32.75], [-10.09, 2.22, 32.75], [-10.23, 0.37, 32.76], [-8.83, 2.36, 31.41], [-0.07, 2.38, 31.28], [-10.17, 0.21, 30.07], [-1.4, 2.21, 29.93], [-7.27, 0.38, 29.93], [-0.11, 2.42, 28.47], [-8.77, 2.37, 28.67], [-7.25, 0.22, 26.9], [-10.12, 2.19, 27.49], [-10.32, 0.4, 27.38], [-9.14, 2.45, 25.96], [-2.9, 2.36, 45.08], [-1.46, 0.22, 44.05], [-4.12, 2.23, 43.85], [-4.49, 0.36, 43.91], [-3.0, 2.35, 42.43], [-6.02, 2.38, 42.65], [-4.36, 0.22, 41.12], [-7.18, 2.2, 41.18], [-1.47, 0.37, 41.18], [-5.92, 2.36, 39.78], [-3.0, 2.36, 39.74], [-1.41, 0.22, 38.35], [-4.25, 2.22, 38.35], [-4.39, 0.37, 38.36], [-3.0, 2.36, 36.97], [-5.92, 2.36, 36.94], [-4.33, 0.22, 35.55], [-7.17, 2.22, 35.55], [-1.47, 0.37, 35.56], [-5.92, 2.36, 34.17], [-3.0, 2.36, 34.14], [-1.41, 0.22, 32.75], [-4.25, 2.22, 32.75], [-4.39, 0.37, 32.76], [-2.97, 2.37, 31.37], [-5.88, 2.37, 31.34], [-4.33, 0.21, 29.92], [-7.1, 2.2, 29.91], [-1.48, 0.41, 29.92], [-5.87, 2.38, 28.56], [-2.91, 2.41, 28.52], [-1.44, 0.21, 27.05], [-4.24, 2.18, 27.09], [-4.31, 0.42, 27.21], [-5.74, 2.41, 25.88]], "relaxed_positions_A": [[-7.78, 3.96, 6.77], [-5.85, 2.58, 6.76], [-5.84, 2.21, 8.61], [-5.85, 0.44, 8.62], [-7.79, 2.58, 8.64], [-7.78, 4.12, 10.64], [-5.85, 2.56, 10.62], [-5.84, 2.23, 12.55], [-5.84, 0.44, 12.55], [-7.79, 2.54, 12.55], [-7.79, 0.02, 14.5], [-5.84, 2.54, 14.5], [-5.84, 2.23, 16.44], [-5.84, 0.44, 16.44], [-7.79, 2.54, 16.44], [-7.79, 0.02, 18.39], [-5.84, 2.54, 18.39], [-5.84, 2.24, 20.34], [-5.79, 0.45, 20.36], [-7.78, 2.5, 20.41], [-7.93, 0.14, 22.33], [-5.47, 2.46, 22.28], [-6.08, 2.18, 24.09], [-5.95, 0.37, 24.03], [-7.83, 2.38, 23.78], [-3.89, 3.96, 6.77], [-1.95, 2.58, 6.76], [-1.94, 2.21, 8.61], [-1.95, 0.44, 8.62], [-3.9, 2.58, 8.64], [-3.89, 4.12, 10.64], [-1.95, 2.56, 10.62], [-1.95, 2.23, 12.55], [-1.95, 0.44, 12.55], [-3.9, 2.54, 12.55], [-3.9, 0.02, 14.5], [-1.95, 2.54, 14.5], [-1.95, 2.23, 16.44], [-1.95, 0.44, 16.44], [-3.9, 2.54, 16.44], [-3.9, 0.02, 18.39], [-1.95, 2.54, 18.39], [-1.96, 2.24, 20.33], [-1.97, 0.46, 20.36], [-3.87, 2.57, 20.27], [-3.93, 0.15, 22.21], [-2.01, 2.49, 22.35], [-1.77, 2.18, 24.23], [-1.85, 0.4, 24.19], [-2.86, 2.39, 25.74], [-11.68, 3.96, 6.77], [-9.74, 2.58, 6.76], [-9.73, 2.21, 8.61], [-9.74, 0.44, 8.62], [-0.0, 2.58, 8.64], [-11.68, 4.12, 10.64], [-9.74, 2.56, 10.62], [-9.74, 2.23, 12.55], [-9.74, 0.44, 12.55], [0.0, 2.54, 12.55], [0.0, 0.02, 14.5], [-9.74, 2.54, 14.5], [-9.74, 2.23, 16.44], [-9.74, 0.44, 16.44], [0.0, 2.54, 16.44], [0.0, 0.02, 18.39], [-9.74, 2.54, 18.39], [-9.77, 2.24, 20.35], [-9.78, 0.45, 20.33], [-0.04, 2.55, 20.29], [-11.68, 0.1, 22.27], [-9.96, 2.5, 22.26], [-9.8, 2.18, 24.25], [-9.77, 0.41, 24.05], [-0.0, 2.42, 24.69], [-8.74, 2.36, 45.07], [-7.3, 0.22, 44.04], [-9.96, 2.23, 43.84], [-10.33, 0.36, 43.9], [-8.84, 2.36, 42.42], [-0.17, 2.38, 42.64], [-10.2, 0.22, 41.11], [-1.33, 2.2, 41.18], [-7.31, 0.37, 41.18], [-0.08, 2.36, 39.77], [-8.84, 2.36, 39.74], [-7.25, 0.22, 38.35], [-10.09, 2.22, 38.35], [-10.23, 0.37, 38.35], [-8.84, 2.36, 36.97], [-0.08, 2.36, 36.93], [-10.17, 0.22, 35.55], [-1.32, 2.22, 35.55], [-7.31, 0.37, 35.55], [-0.08, 2.36, 34.17], [-8.84, 2.36, 34.13], [-7.25, 0.22, 32.75], [-10.09, 2.22, 32.75], [-10.23, 0.37, 32.75], [-8.83, 2.36, 31.4], [-0.07, 2.38, 31.28], [-10.17, 0.21, 30.07], [-1.41, 2.21, 29.92], [-7.27, 0.38, 29.93], [-0.12, 2.42, 28.46], [-8.78, 2.37, 28.67], [-7.25, 0.22, 26.89], [-10.12, 2.2, 27.48], [-10.31, 0.4, 27.38], [-9.12, 2.44, 25.96], [-2.9, 2.36, 45.07], [-1.46, 0.22, 44.04], [-4.12, 2.23, 43.84], [-4.49, 0.36, 43.9], [-3.0, 2.36, 42.42], [-6.02, 2.38, 42.64], [-4.35, 0.22, 41.11], [-7.17, 2.2, 41.18], [-1.47, 0.37, 41.18], [-5.92, 2.36, 39.77], [-3.0, 2.36, 39.74], [-1.41, 0.22, 38.35], [-4.24, 2.22, 38.35], [-4.39, 0.37, 38.35], [-3.0, 2.36, 36.97], [-5.92, 2.36, 36.93], [-4.33, 0.22, 35.55], [-7.17, 2.22, 35.55], [-1.47, 0.37, 35.55], [-5.92, 2.36, 34.17], [-3.0, 2.36, 34.13], [-1.41, 0.22, 32.75], [-4.24, 2.22, 32.75], [-4.39, 0.37, 32.75], [-2.96, 2.37, 31.36], [-5.88, 2.37, 31.33], [-4.33, 0.21, 29.92], [-7.11, 2.2, 29.91], [-1.47, 0.4, 29.92], [-5.87, 2.38, 28.56], [-2.91, 2.41, 28.52], [-1.44, 0.22, 27.05], [-4.25, 2.18, 27.1], [-4.31, 0.42, 27.21], [-5.75, 2.41, 25.88]], "largest_force_eV_per_A": 0.052}, "notes_on_the_results": {"warnings": ["The slab of BaTiO₃ carries a field, by which its levels are put 0.15 eV lower at the interface than in its middle. The values are less sure for that.", "In the slab of BaTiO₃, the elements' potentials have shifted from the bulk's by amounts that differ by 0.51 eV, and their mean places its edges.", "BaTiO₃'s bare levels, and so the dipole, are those of its partly filled plane, and may be far from a real surface's. So may the line-up, where the crystals hardly bond.", "The joined cell has rearranged, moving an atom of O in PbTiO₃ by 1.8 Å and an atom of O in BaTiO₃ by 2.8 Å, and another search could end elsewhere.", "The crystals have begun to react or mix, and the values include that. These atoms have lost at least half of their shortest bonds to their own crystal, and are bonded to the other: 1 O of PbTiO₃ (from Ti to Ti)."]}, "run_times": ["structure search with the learned potential PET-MAD and D3 (145 atoms): 448 s on 16 vCPUs (AMD EPYC).", "r²SCAN+rVV10 potentials and edges of a bulk crystal in our DFT code, 2 runs (5 atoms): 4 to 8 s each on 16 vCPUs (AMD EPYC, Intel Xeon).", "HSE06 band edges of a bulk crystal in our DFT code, 2 runs (5 atoms): 6 to 10 s each on 16 vCPUs (AMD EPYC).", "r²SCAN+rVV10 relaxation of a slab in our DFT code, 5 runs (70 to 145 atoms): 33 to 365 s each on 16 vCPUs (AMD EPYC).", "r²SCAN+rVV10 single point of a slab in our DFT code, 5 runs (70 to 145 atoms): 32 to 452 s each on 16 vCPUs (AMD EPYC, Intel Xeon)."]}